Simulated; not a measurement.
{"material": "Fd-3m MgAl₂O₄(111) on Cmcm Ta₃N₅(110)", "family": "junctions of semiconductors and insulators", "design": {"substrate": "Ta3N5", "film": "MgAl2O4", "fit": 1}, "method": "One abrupt interface between two stoichiometric slabs in vacuum, at 0 K, with the film strained to the substrate. Indices are on the axes of each space group's standard setting. Each crystal was relaxed beforehand in r²SCAN+rVV10 in VASP. The learned potential PET-MAD ranked its faces and endings, and with D3 chose the arrangement, and but for magnetic metals and some other magnets set the film's thinning and inner displacements and each slab's far face, which DFT holds as they are. r²SCAN+rVV10 in our DFT code (PAW, 480 eV, dipole correction) relaxed up to 6 Å on each side of the interface, and the same atoms of each slab alone, for up to three pairs of endings. The values are those of the pair with the highest work of separation less the cost of its two cuts, which is the potential's less what the bare slabs gain in DFT. Band edges are those of the unstrained bulk crystals in HSE06, plus any spin–orbit shift from r²SCAN in VASP, lined up by the atoms' potentials in each slab's middle, and followed to the interface along any field there.", "check_against_measurements": {"summary": "The valence offsets were compared with published measurements on 103 pairs, whatever face was measured, and the conduction offsets on 40, many of them derived from measured gaps. They were 0.91 and 0.93 eV off (root mean square). Half of the valence offsets were within 0.38 eV, but 19 missed by over 1 eV, and the worst by 3.9 eV. Sorted afterwards, those with a face that is said to be made neutral by a partly filled plane, or with a warning of a field, did no better than predicting no change, and those with a gap of over 6 eV were about 1.2 eV off. The work and the dipole are unchecked. About a fifth of the library was added after this comparison: most of its magnets, ordered alloys and semimetals, every crystal of over 24 atoms, and those with Pr, Nd or a noble gas.", "properties": {"valence offset": {"bar": "missed, with a mean error in a change of 0.92 eV, against a bar of 0.35 and 1.76 for predicting no change", "least_change_taken_as_resolved": "0.95 eV"}, "conduction offset": {"bar": "missed, with a mean error in a change of 0.70 eV, against a bar of 0.35 and 1.42 for predicting no change", "least_change_taken_as_resolved": "0.95 eV"}}}, "known_limit": "Our DFT code often warns that a k-mesh, which is shifted off Γ, lacks the crystal's symmetry. For 107 bulk crystals with that warning, the HSE06 gaps were within 0.1 eV of VASP's. Its effect on the slabs is untested.", "warnings": ["Nothing tests how far the two crystals would react in time, or whether this interface could be grown. Other faces, endings or oxygen contents can give very different values."], "caution": "Some of these results are doubtful; see the notes after them.", "substrate": {"formula": "Ta3N5", "space_group": "Cmcm", "lattice_lengths_A": [3.874, 10.24, 10.272], "face": "(110)", "cells_in_the_ending": 1, "outer_planes_before_relaxing": "N₃, Ta₃ at 0.6 Å, N₂ at 0.9 Å, N₂ at 1.3 Å", "on_the_relaxed_bare_face": "each element's outermost atom lies at a depth of 0.0 Å for N and 0.5 Å for Ta", "hse06_gap_eV": 2.24, "r2scan_rvv10_gap_without_spin_orbit_coupling_eV": 1.58, "spin_orbit_coupling_included": true, "bare_ionisation_energy_eV": 6.24, "bare_electron_affinity_eV": 4.01}, "film": {"formula": "MgAl2O4", "space_group": "Fd-3m", "lattice_lengths_A": [8.062, 8.062, 8.062], "face": "(111)", "cells_in_the_ending": 2, "outer_planes_before_relaxing": "Al, Mg₂ at 0.6 Å, O₈ at 1.3 Å, Al₆ at 2.3 Å", "on_the_relaxed_bare_face": "each element's outermost atom lies at a depth of 0.0 Å for Al, 0.3 Å for Mg and 0.6 Å for O", "note": "The lattice lengths are the unstrained crystal's, and the bare levels the strained film's.", "hse06_gap_eV": 7.27, "r2scan_rvv10_gap_without_spin_orbit_coupling_eV": 6.22, "spin_orbit_coupling_included": false, "bare_ionisation_energy_eV": 5.4, "bare_electron_affinity_eV": -1.87}, "fit": "2 cells of MgAl₂O₄(111) on 1 of Ta₃N₅(110), with [1-10] along [1-10], in 56.2 Å² and 224 atoms; the film is strained by +4.0% and −4.0% in the plane and +0.1% along its normal", "values": {"valence_offset_eV": -1.83, "conduction_offset_eV": 3.21, "work_of_separation_J_per_m2": 2.22, "shortest_distance_across_A": 1.85, "interface_dipole_eV": -2.67, "alignment": "straddling (type I), with the lower conduction edge in Ta₃N₅ and the higher valence edge in Ta₃N₅"}, "standard_errors": {"valence_offset_eV": 0.09, "conduction_offset_eV": 0.09, "interface_dipole_eV": 0.09}, "definitions": {"valence_offset_eV": "The film's valence edge less the substrate's.", "conduction_offset_eV": "The film's conduction edge less the substrate's.", "work_of_separation_J_per_m2": "The energy to part the interface into two relaxed slabs, with the film still strained.", "shortest_distance_across_A": "The shortest distance between an atom of the substrate and one of the film.", "interface_dipole_eV": "How far joining raises the film's levels against the substrate's, from where a common vacuum level puts them.", "standard_errors": "Rough allowances for tied endings, a field in a slab, charge in r²SCAN's bands or a semimetal's gap on the k-mesh. They aren't statistical, and leave out the method's own error."}, "search": ["the learned potential PET-MAD, with D3's dispersion, relaxed 32 placings, and has a work of separation of 2.26 J/m² for this one", "Ta₃N₅ ends, before relaxing and in one cell of its face, in N₃, Ta₃ at 0.6 Å, N₂ at 0.9 Å, N₂ at 1.3 Å", "MgAl₂O₄(111) is made neutral by a partly filled outer plane, and ends, before relaxing and in 2 cells of its face, in Al, Mg₂ at 0.6 Å, O₈ at 1.3 Å, Al₆ at 2.3 Å"], "other_endings": [], "bonding": "shortest distance across 1.85 Å (Al–N, the film's atom first); contacts within 1.17 times their covalent radii and 0.7 Å of both atoms' shortest: Al–N 1.8 per nm² at 1.85 Å, O–Ta 3.6 per nm² at 1.98–2.14 Å, Mg–N 5.3 per nm² at 2.10–2.43 Å", "structure": {"cell_A": [[5.474, 0.0, 0.0], [0.0, 10.272, 0.0], [0.0, 0.0, 57.6]], "symbols": "N N N Ta Ta Ta N N N N Ta Ta Ta N N N N N N Ta Ta Ta N N N N Ta Ta Ta N N N N N N Ta Ta Ta N N N N Ta Ta Ta N N N N N N Ta Ta Ta N N N N Ta Ta Ta N N N N N N Ta Ta Ta N N N N Ta Ta Ta N N N N N N Ta Ta Ta N N N N Ta Ta Ta N N N N N N Ta Ta Ta N N N N Ta Ta Ta N N N Al Mg Mg O O O O O O O O Al Al Al Al Al Al O O O O O O O O Mg Mg Al Al Mg Mg O O O O O O O O Al Al Al Al Al Al O O O O O O O O Mg Mg Al Al Mg Mg O O O O O O O O Al Al Al Al Al Al O O O O O O O O Mg Mg Al Al Mg Mg O O O O O O O O Al Al Al Al Al Al O O O O O O O O Mg Mg Al", "substrate_atoms": 112, "positions_from_the_learned_potential_A": [[0.02, 9.51, 7.2], [0.02, 5.9, 7.2], [0.72, 2.57, 7.51], [0.86, 7.7, 7.74], [1.36, 4.5, 7.92], [1.37, 0.64, 7.92], [2.43, 9.01, 8.04], [2.42, 6.4, 8.05], [3.3, 1.21, 8.41], [3.3, 3.93, 8.4], [4.07, 5.76, 8.68], [4.07, 9.65, 8.68], [4.64, 2.57, 8.96], [5.16, 7.7, 9.23], [0.37, 0.75, 9.49], [0.37, 4.38, 9.49], [3.91, 9.51, 10.8], [3.91, 5.9, 10.8], [4.57, 2.57, 11.05], [4.96, 7.7, 11.26], [0.09, 4.53, 11.48], [0.09, 0.61, 11.48], [0.92, 9.05, 11.84], [0.92, 6.36, 11.84], [1.83, 1.22, 12.1], [1.83, 3.91, 12.1], [2.66, 5.75, 12.42], [2.66, 9.66, 12.42], [3.27, 2.57, 12.65], [3.65, 7.7, 12.79], [4.33, 0.76, 13.05], [4.33, 4.38, 13.05], [2.53, 9.52, 14.44], [2.53, 5.89, 14.44], [3.21, 2.57, 14.7], [3.6, 7.7, 14.84], [4.2, 4.52, 15.07], [4.2, 0.62, 15.07], [5.03, 9.05, 15.39], [5.03, 6.36, 15.39], [0.46, 1.22, 15.73], [0.46, 3.91, 15.73], [1.29, 5.75, 16.04], [1.29, 9.66, 16.04], [1.89, 2.57, 16.27], [2.28, 7.7, 16.42], [2.96, 0.76, 16.67], [2.96, 4.38, 16.67], [1.16, 9.52, 18.06], [1.16, 5.89, 18.06], [1.84, 2.57, 18.32], [2.23, 7.7, 18.47], [2.83, 4.52, 18.7], [2.83, 0.62, 18.7], [3.66, 9.05, 19.01], [3.66, 6.36, 19.01], [4.56, 1.22, 19.35], [4.56, 3.91, 19.35], [5.39, 5.75, 19.66], [5.39, 9.66, 19.66], [0.52, 2.57, 19.89], [0.91, 7.7, 20.04], [1.59, 0.76, 20.3], [1.59, 4.38, 20.3], [5.26, 9.52, 21.69], [5.26, 5.89, 21.69], [0.47, 2.57, 21.95], [0.86, 7.7, 22.09], [1.46, 4.52, 22.32], [1.46, 0.62, 22.32], [2.29, 9.05, 22.63], [2.29, 6.36, 22.63], [3.19, 1.22, 22.97], [3.19, 3.91, 22.97], [4.02, 5.75, 23.29], [4.02, 9.66, 23.29], [4.63, 2.57, 23.52], [5.01, 7.7, 23.66], [0.22, 0.76, 23.92], [0.22, 4.38, 23.92], [3.89, 9.52, 25.31], [3.89, 5.89, 25.31], [4.58, 2.57, 25.57], [4.96, 7.7, 25.71], [0.09, 4.52, 25.94], [0.09, 0.62, 25.94], [0.93, 9.04, 26.23], [0.93, 6.36, 26.18], [1.83, 1.21, 26.57], [1.81, 3.91, 26.58], [2.65, 5.72, 26.84], [2.65, 9.64, 26.89], [3.27, 2.57, 27.14], [3.66, 7.75, 27.36], [4.33, 0.68, 27.56], [4.29, 4.41, 27.53], [2.32, 9.62, 28.96], [2.35, 5.91, 28.83], [3.3, 2.55, 29.12], [3.51, 7.66, 29.41], [4.05, 4.45, 29.62], [4.04, 0.75, 29.57], [4.68, 9.06, 30.48], [4.89, 6.36, 29.83], [0.19, 1.24, 30.55], [0.21, 3.91, 30.45], [1.28, 5.72, 30.36], [1.38, 9.83, 30.6], [1.53, 2.73, 31.43], [1.94, 7.65, 30.86], [2.68, 0.95, 31.13], [2.66, 4.34, 31.01], [1.52, 0.58, 50.4], [1.52, 7.43, 50.04], [4.26, 2.51, 49.88], [2.92, 6.55, 49.32], [1.52, 9.31, 49.61], [0.11, 6.55, 49.32], [0.23, 1.36, 49.6], [4.25, 4.23, 49.4], [2.81, 1.36, 49.6], [1.52, 3.96, 49.32], [4.26, 9.11, 49.29], [2.94, 9.86, 48.29], [1.52, 2.4, 48.35], [0.1, 9.86, 48.29], [0.15, 4.94, 48.49], [4.26, 7.36, 48.44], [2.88, 4.93, 48.48], [1.52, 0.52, 47.52], [4.26, 5.73, 47.37], [0.05, 8.35, 47.21], [1.52, 5.37, 47.19], [2.99, 8.35, 47.21], [2.77, 3.1, 47.23], [4.26, 0.31, 47.19], [0.27, 3.1, 47.23], [1.52, 7.22, 46.64], [4.26, 2.16, 46.57], [1.52, 3.87, 46.05], [4.26, 8.96, 45.99], [1.52, 0.46, 45.5], [4.26, 5.57, 45.48], [3.01, 9.68, 44.78], [1.52, 2.3, 44.81], [0.03, 9.69, 44.77], [0.27, 4.55, 44.78], [4.25, 7.44, 44.81], [2.76, 4.55, 44.77], [1.52, 7.2, 44.66], [4.25, 2.06, 44.66], [2.89, 2.94, 43.68], [1.52, 5.51, 43.69], [0.15, 2.94, 43.69], [0.15, 8.08, 43.68], [4.25, 0.38, 43.69], [2.89, 8.08, 43.69], [1.52, 3.83, 42.7], [4.26, 8.96, 42.7], [0.03, 1.34, 42.59], [1.52, 8.72, 42.56], [3.01, 1.33, 42.59], [2.76, 6.47, 42.59], [4.26, 3.58, 42.56], [0.27, 6.47, 42.59], [1.52, 0.32, 41.94], [4.25, 5.45, 41.94], [1.52, 7.22, 41.36], [4.26, 2.09, 41.36], [1.52, 3.86, 40.77], [4.26, 8.99, 40.77], [3.01, 2.84, 40.12], [1.52, 5.73, 40.15], [0.03, 2.84, 40.12], [0.27, 7.97, 40.12], [4.25, 0.59, 40.15], [2.76, 7.98, 40.12], [1.52, 0.35, 40.01], [4.25, 5.48, 40.01], [2.89, 6.37, 39.03], [1.52, 8.94, 39.03], [0.15, 6.37, 39.03], [0.15, 1.23, 39.03], [4.25, 3.8, 39.03], [2.89, 1.23, 39.03], [1.52, 7.25, 38.05], [4.26, 2.11, 38.05], [0.03, 4.76, 37.94], [1.52, 1.87, 37.9], [3.01, 4.76, 37.94], [2.76, 9.9, 37.94], [4.26, 7.01, 37.9], [0.27, 9.89, 37.94], [1.52, 3.74, 37.2], [4.25, 8.85, 37.31], [1.53, 0.34, 36.72], [4.24, 5.45, 36.68], [1.53, 7.19, 36.15], [4.27, 2.08, 36.09], [3.01, 6.19, 35.49], [1.55, 9.05, 35.58], [0.05, 6.16, 35.51], [0.29, 1.03, 35.46], [4.25, 3.91, 35.43], [2.79, 1.02, 35.47], [1.49, 3.61, 35.22], [4.3, 8.81, 35.4], [2.91, 9.69, 34.45], [1.55, 1.91, 34.32], [0.2, 9.67, 34.45], [0.15, 4.64, 34.32], [4.27, 7.04, 34.42], [2.89, 4.49, 34.16], [1.53, 0.14, 33.42], [4.26, 5.45, 33.41], [0.07, 8.03, 33.33], [1.48, 5.26, 33.27], [3.09, 8.09, 33.38], [2.81, 2.78, 33.2], [4.31, 10.26, 33.31], [0.36, 2.68, 33.01], [1.62, 7.09, 32.84], [4.25, 1.7, 32.44], [4.31, 8.78, 32.28]], "relaxed_positions_A": [[0.02, 9.51, 7.2], [0.02, 5.9, 7.2], [0.72, 2.57, 7.51], [0.86, 7.7, 7.74], [1.36, 4.5, 7.92], [1.37, 0.64, 7.92], [2.43, 9.01, 8.04], [2.42, 6.4, 8.05], [3.3, 1.21, 8.41], [3.3, 3.93, 8.4], [4.07, 5.76, 8.68], [4.07, 9.65, 8.68], [4.64, 2.57, 8.96], [5.16, 7.7, 9.23], [0.37, 0.75, 9.49], [0.37, 4.38, 9.49], [3.91, 9.51, 10.8], [3.91, 5.9, 10.8], [4.57, 2.57, 11.05], [4.96, 7.7, 11.26], [0.09, 4.53, 11.48], [0.09, 0.61, 11.48], [0.92, 9.05, 11.84], [0.92, 6.36, 11.84], [1.83, 1.22, 12.1], [1.83, 3.91, 12.1], [2.66, 5.75, 12.42], [2.66, 9.66, 12.42], [3.27, 2.57, 12.65], [3.65, 7.7, 12.79], [4.33, 0.76, 13.05], [4.33, 4.38, 13.05], [2.53, 9.52, 14.44], [2.53, 5.89, 14.44], [3.21, 2.57, 14.7], [3.6, 7.7, 14.84], [4.2, 4.52, 15.07], [4.2, 0.62, 15.07], [5.03, 9.05, 15.39], [5.03, 6.36, 15.39], [0.46, 1.22, 15.73], [0.46, 3.91, 15.73], [1.29, 5.75, 16.04], [1.29, 9.66, 16.04], [1.89, 2.57, 16.27], [2.28, 7.7, 16.42], [2.96, 0.76, 16.67], [2.96, 4.38, 16.67], [1.16, 9.52, 18.06], [1.16, 5.89, 18.06], [1.84, 2.57, 18.32], [2.23, 7.7, 18.47], [2.83, 4.52, 18.7], [2.83, 0.62, 18.7], [3.66, 9.05, 19.01], [3.66, 6.36, 19.01], [4.56, 1.22, 19.35], [4.56, 3.91, 19.35], [5.39, 5.75, 19.66], [5.39, 9.66, 19.66], [0.52, 2.57, 19.89], [0.91, 7.7, 20.04], [1.59, 0.76, 20.3], [1.59, 4.38, 20.3], [5.26, 9.52, 21.69], [5.26, 5.89, 21.69], [0.47, 2.57, 21.95], [0.86, 7.7, 22.09], [1.46, 4.52, 22.32], [1.46, 0.62, 22.32], [2.29, 9.05, 22.63], [2.29, 6.36, 22.63], [3.19, 1.22, 22.97], [3.19, 3.91, 22.97], [4.02, 5.75, 23.29], [4.02, 9.66, 23.29], [4.63, 2.57, 23.52], [5.01, 7.7, 23.66], [0.22, 0.76, 23.92], [0.22, 4.38, 23.92], [3.89, 9.52, 25.31], [3.89, 5.89, 25.31], [4.58, 2.57, 25.57], [4.96, 7.7, 25.71], [0.09, 4.52, 25.94], [0.09, 0.62, 25.94], [0.93, 9.04, 26.24], [0.92, 6.36, 26.2], [1.82, 1.21, 26.6], [1.82, 3.91, 26.59], [2.65, 5.73, 26.85], [2.65, 9.65, 26.91], [3.27, 2.58, 27.13], [3.65, 7.75, 27.35], [4.34, 0.67, 27.57], [4.3, 4.42, 27.52], [2.36, 9.62, 29.0], [2.37, 5.9, 28.84], [3.35, 2.55, 29.09], [3.52, 7.67, 29.41], [4.05, 4.45, 29.61], [4.04, 0.74, 29.57], [4.7, 9.06, 30.48], [4.9, 6.36, 29.8], [0.21, 1.23, 30.57], [0.18, 3.93, 30.51], [1.28, 5.73, 30.37], [1.4, 9.87, 30.66], [1.51, 2.76, 31.47], [1.97, 7.64, 30.86], [2.71, 0.99, 31.13], [2.66, 4.32, 30.99], [1.52, 0.56, 50.4], [1.52, 7.42, 50.03], [4.26, 2.5, 49.88], [2.92, 6.54, 49.32], [1.52, 9.3, 49.61], [0.11, 6.54, 49.32], [0.23, 1.34, 49.6], [4.26, 4.22, 49.39], [2.81, 1.35, 49.6], [1.52, 3.94, 49.31], [4.26, 9.1, 49.29], [2.94, 9.84, 48.29], [1.52, 2.39, 48.35], [0.1, 9.84, 48.29], [0.15, 4.92, 48.49], [4.26, 7.35, 48.44], [2.89, 4.92, 48.48], [1.52, 0.5, 47.52], [4.26, 5.71, 47.37], [0.05, 8.34, 47.21], [1.52, 5.35, 47.19], [2.99, 8.34, 47.21], [2.77, 3.09, 47.23], [4.26, 0.3, 47.19], [0.27, 3.09, 47.23], [1.52, 7.2, 46.64], [4.26, 2.15, 46.57], [1.52, 3.86, 46.05], [4.26, 8.95, 45.99], [1.52, 0.44, 45.5], [4.26, 5.56, 45.48], [3.01, 9.67, 44.77], [1.52, 2.29, 44.81], [0.03, 9.67, 44.77], [0.27, 4.53, 44.77], [4.25, 7.43, 44.81], [2.77, 4.54, 44.77], [1.52, 7.18, 44.66], [4.25, 2.05, 44.66], [2.89, 2.93, 43.68], [1.52, 5.5, 43.68], [0.15, 2.93, 43.68], [0.15, 8.07, 43.68], [4.26, 0.36, 43.68], [2.89, 8.07, 43.68], [1.52, 3.81, 42.7], [4.26, 8.95, 42.7], [0.03, 1.32, 42.59], [1.52, 8.71, 42.56], [3.01, 1.32, 42.59], [2.76, 6.46, 42.59], [4.26, 3.57, 42.56], [0.27, 6.46, 42.59], [1.52, 0.3, 41.94], [4.25, 5.44, 41.94], [1.52, 7.21, 41.35], [4.26, 2.07, 41.35], [1.52, 3.84, 40.77], [4.26, 8.98, 40.77], [3.01, 2.82, 40.12], [1.52, 5.71, 40.15], [0.03, 2.83, 40.11], [0.27, 7.96, 40.12], [4.25, 0.58, 40.15], [2.77, 7.96, 40.11], [1.52, 0.33, 40.0], [4.25, 5.47, 40.0], [2.89, 6.35, 39.02], [1.52, 8.92, 39.03], [0.15, 6.35, 39.03], [0.15, 1.22, 39.02], [4.26, 3.79, 39.03], [2.89, 1.22, 39.03], [1.52, 7.24, 38.04], [4.26, 2.1, 38.04], [0.03, 4.75, 37.93], [1.52, 1.86, 37.9], [3.01, 4.74, 37.93], [2.76, 9.88, 37.93], [4.26, 6.99, 37.9], [0.27, 9.88, 37.93], [1.52, 3.73, 37.21], [4.26, 8.84, 37.32], [1.53, 0.33, 36.72], [4.24, 5.44, 36.68], [1.52, 7.18, 36.15], [4.27, 2.07, 36.1], [2.99, 6.17, 35.47], [1.55, 9.05, 35.56], [0.04, 6.15, 35.49], [0.29, 1.02, 35.45], [4.24, 3.9, 35.42], [2.78, 1.02, 35.45], [1.48, 3.62, 35.22], [4.3, 8.8, 35.39], [2.91, 9.68, 34.44], [1.54, 1.91, 34.34], [0.2, 9.67, 34.45], [0.13, 4.61, 34.29], [4.28, 7.04, 34.42], [2.88, 4.52, 34.19], [1.52, 0.13, 33.37], [4.25, 5.44, 33.39], [0.08, 8.02, 33.33], [1.46, 5.24, 33.24], [3.09, 8.09, 33.37], [2.78, 2.78, 33.2], [4.31, 10.26, 33.3], [0.32, 2.7, 33.06], [1.64, 7.08, 32.87], [4.23, 1.72, 32.46], [4.32, 8.78, 32.27]], "largest_force_eV_per_A": 0.072}, "notes_on_the_results": {"warnings": ["The slab of MgAl₂O₄ carries a field, by which its levels are put 0.57 eV lower at the interface than in its middle. The values are less sure for that.", "Alone, the slab of MgAl₂O₄ has states deep in its gap, as a face that isn't fully reconstructed does. Its bare levels, the dipole and the work may therefore be far from a real surface's, and so may the line-up where the crystals hardly bond."]}, "run_times": ["structure search with the learned potential PET-MAD and D3 (224 atoms): 638 s on 16 vCPUs (Intel Xeon).", "r²SCAN+rVV10 potentials and edges of a bulk crystal in our DFT code, 2 runs (14 to 16 atoms): 4 to 6 s each on 16 vCPUs (AMD EPYC).", "HSE06 band edges of a bulk crystal in our DFT code, 2 runs (14 to 16 atoms): 11 to 13 s each on 16 vCPUs (AMD EPYC, Intel Xeon).", "r²SCAN+rVV10 relaxation of a slab in our DFT code, 3 runs (112 to 224 atoms): 175 to 707 s each on 16 vCPUs (AMD EPYC).", "r²SCAN+rVV10 single point of a slab in our DFT code, 3 runs (112 to 224 atoms): 46 to 244 s each on 16 vCPUs (AMD EPYC, Intel Xeon)."]}